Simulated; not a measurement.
{"formula": "Ce8TaS17", "space_group": "C2/m", "property": "plasma frequency and Fermi velocity", "method": {"name": "r²SCAN", "program": "The DFT code and BoltzTraP2 26.3.1", "known_error": "In our tests on 28 metals, its plasma frequencies missed the measured ones by 13% in the median and were mostly too high, most of all in the magnets Fe and FeSn, at 1.7 and 2.6 times the measured."}, "notes": ["BoltzTraP2 interpolated the bands from 262 irreducible k-points. The sums over the Fermi surface are at 300 K, without spin–orbit coupling. The plasma frequency is Drude's, unscreened. All electrons are taken to have one mean free path λ, which isn't calculated. Correlations that make electrons heavier are left out.", "These are the figures of the magnetic order that is given, and can change much with that order.", "Where Ce's 4f states lie at the Fermi level, their correlation can make the real velocity and plasma frequency far lower.", "The remaining notes are on the crystal's structure and ground state.", "r²SCAN leaves the 4f electron of trivalent Ce at the Fermi level, which can make an insulator a metal. A partly filled 4f shell has several states in r²SCAN, and a calculation can end in one that is up to 0.1 eV per atom above the lowest.", "r²SCAN can give a metal moments that are too large, or that the real one lacks, and can choose the wrong order."], "caution": "Some of these results are doubtful; see the notes after them.", "structure": {"cell": {"a": 13.454, "b": 8.638, "c": 10.618, "beta": 100.54}, "sites": [["Ce", "4i", 0.2088, 0, 0.4605], ["Ce", "4i", 0.3212, 0, 0.9764], ["Ce", "8j", 0.0589, 0.2465, 0.7006], ["Ta", "2a", 0, 0, 0], ["S", "2c", 0, 0, 0.5], ["S", "4i", 0.0611, 0, 0.2262], ["S", "4i", 0.208, 0, 0.721], ["S", "4i", 0.3023, 0, 0.2467], ["S", "4i", 0.4813, 0, 0.8317], ["S", "8j", 0.1285, 0.1896, 0.9715], ["S", "8j", 0.128, 0.3007, 0.4658]], "relaxed_in": "r²SCAN", "starting_structure": "a guess, made by putting other elements into another crystal's structure, and relaxing or resizing it with learned potentials"}, "values": {"plasma_frequency_eV": 0.25, "rms_fermi_velocity_1e5_m_per_s": 0.24, "resistivity_times_mean_free_path_1e-16_ohm_m2": 216, "lowest_plasma_frequency_eV": 0.15, "highest_plasma_frequency_eV": 0.36, "resistivity_times_mean_free_path_along_best_axis_1e-16_ohm_m2": 121, "resistivity_times_mean_free_path_along_worst_axis_1e-16_ohm_m2": 530, "spin_polarisation_of_current_percent": 100}, "ground_state": {"method": "r²SCAN", "program": "dft", "energy_above_hull_meV_per_atom": 6, "magnetic_order": "ferromagnetic", "kind_of_order_is_decided_in_this_method": false}, "notes_on_the_results": {"notes": ["The plasma frequency is 0.36 eV along b, 0.20 at 6° from c and 0.15 at 6° from the normal to the bc plane, with a root mean square of 0.25.", "The resistivity times λ is 121 × 10⁻¹⁶ Ω m² along b, 266 at 4° from c and 530 at 4° from the normal to the bc plane, with a harmonic mean of 216.", "The mean plasma frequency is 0.25 eV for the majority spin and 0.00 eV for the minority spin, which add in squares. In these sums the two spins have 0.96 and 0.00 states per eV and atom. With one relaxation time, the current's spin polarisation is 100%, in favour of the majority spin.", "A plasma frequency under 0.2 eV may be mostly the k-mesh's noise.", "The remaining notes are on the crystal's structure and ground state.", "The magnetic order is undecided, since the lowest states are too close to rank with confidence."]}, "run_times": {"this_property": ["r²SCAN single point with band energies, 7 runs (26 atoms, 192 k-points, spin-polarised): from 2.1 min (bands at 44 k-points) to 5.0 min (bands at 262 k-points) on 16 vCPUs (Intel Xeon), summing to 29 min.", "BoltzTraP2, band interpolation and Boltzmann transport, 3 runs (26 atoms): from 4 s (31 bands, 44 irreducible k-points) to 6 s (31 bands, 262 irreducible k-points) on 4 vCPUs (AMD EPYC), summing to 14 s.", "Together these used 7.6 vCPU-hours."]}}